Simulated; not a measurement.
{"series": "Wet etching by HF with HCl, with 3 further water molecules: Si–OSiH₃, with OH or OSiH₃ on the centre", "what_changes": "the number of OSiH₃ groups on the centre", "about": "These values are gathered from the members' own records, and the series may have further members that aren't given here. A pair of members is compared in the methods that have both. The methods disagree on it if two put it in opposite orders, each by more than any stated margin, and it's otherwise too close to tell if one is within that margin. Signs are counted likewise. A percentage is null where the mean size is within the margin. Agreement between methods doesn't show that they're right.", "quantities": [{"quantity": "the free-energy barrier at 25 °C, in kJ/mol, as the largest rise from the separate reactants, their complex or an intermediate", "methods_and_checks": ["Each cluster is a free molecule, whose name gives the bond that breaks after a dash, or as atoms 1 and 2 of its SMILES, and one step's rate isn't a film's etch rate. The functionals' values are def2-TZVPD single points by PySCF 2.15.1, in SMD water unless another continuum is named, on B3LYP-D4's structures, which a learned potential proposed, and with B3LYP-D4's vibrations. Any CCSD(T) is Psi4 1.11's DLPNO, with MP2's correction to the basis limit and ωB97M-V's solvation. The separate reactants are the cluster alone, and the etchant with its waters, each at 1 mol/L but for water, which is pure. Every method's barrier is along the path whose top is the lowest found by ωB97M-V, though it may start from a minimum beside that path, and every method's highest free energy is on that same path, which needn't be the lowest by the other methods. These calculations missed their check against measurements. ωB97M-V's barriers are 13 kJ/mol (17%) off on average for molecules in water, and order 49 of 53 clearly different pairs rightly, but its differences are about as far off as the measured ones are large. Against films' etch rates it's 27 kJ/mol (30%) off for Si, Ge and their compounds, and 44 (54%) too low for metals' oxides. It orders only 24 of 35 clear pairs of films rightly, and wrongly makes nitride faster than silica in dilute HF, and Ge slower than Si in H₂O₂.", "The etchant's parts start together, and the cost of bringing them together from a dilute bath is left out."], "members": [{"member": "Si(OH)₃–OSiH₃", "note": "Associative. Its zero leaves out the coming together of Cl⁻, H₃O⁺ and HF from a dilute bath, whose free energy is +45 kJ/mol by ωB97M-V at 1 mol/L, from three waters round each.", "ωB97M-V": 57.0, "PBE0-D3(BJ)": 60.2, "r²SCAN-D4": 54.0, "LC-ωPBE-D3(BJ)": 61.8, "CCSD(T)": 61.8, "ωB97M-V in C-PCM": 63.8}, {"member": "Si(OSiH₃)(OH)₂–OSiH₃", "note": "Associative. Its zero leaves out the coming together of Cl⁻, H₃O⁺ and HF from a dilute bath, whose free energy is +45 kJ/mol by ωB97M-V at 1 mol/L, from three waters round each.", "ωB97M-V": 58.9, "PBE0-D3(BJ)": 65.2, "r²SCAN-D4": 57.3, "LC-ωPBE-D3(BJ)": 64.2, "ωB97M-V in C-PCM": 62.7}, {"member": "Si(OSiH₃)₂(OH)–OSiH₃", "note": "Associative. Its zero leaves out the coming together of Cl⁻, H₃O⁺ and HF from a dilute bath, whose free energy is +45 kJ/mol by ωB97M-V at 1 mol/L, from three waters round each.", "ωB97M-V": 62.7, "PBE0-D3(BJ)": 72.5, "r²SCAN-D4": 61.6, "LC-ωPBE-D3(BJ)": 68.0, "ωB97M-V in C-PCM": 68.8}, {"member": "Si(OSiH₃)₃–OSiH₃", "note": "Associative. Its zero leaves out the coming together of Cl⁻, H₃O⁺ and HF from a dilute bath, whose free energy is +45 kJ/mol by ωB97M-V at 1 mol/L, from three waters round each.", "ωB97M-V": 67.4, "PBE0-D3(BJ)": 77.6, "r²SCAN-D4": 67.7, "LC-ωPBE-D3(BJ)": 73.0, "ωB97M-V in C-PCM": 83.1}], "agreement": {"margin": 4.0, "all methods": {"on_each_member's_sign": {"agree": 4, "disagree": 0}, "on_each_pair's_order": {"agree": 4, "disagree": 0, "too_close_to_tell": 2}}, "PBE0-D3(BJ) against ωB97M-V": {"on_each_member's_sign": {"agree": 4, "disagree": 0}, "on_each_pair's_order": {"agree": 4, "disagree": 0, "too_close_to_tell": 2}, "mean_difference": 7.37, "mean_absolute_difference_as_percent_of_the_mean_size": 12.0, "mean_absolute_difference_in_changes_between_members_as_percent_of_their_mean_size": 70.0}, "r²SCAN-D4 against ωB97M-V": {"on_each_member's_sign": {"agree": 4, "disagree": 0}, "on_each_pair's_order": {"agree": 4, "disagree": 0, "too_close_to_tell": 2}, "mean_difference": -1.35, "mean_absolute_difference_as_percent_of_the_mean_size": 2.4, "mean_absolute_difference_in_changes_between_members_as_percent_of_their_mean_size": 29.7}, "LC-ωPBE-D3(BJ) against ωB97M-V": {"on_each_member's_sign": {"agree": 4, "disagree": 0}, "on_each_pair's_order": {"agree": 4, "disagree": 0, "too_close_to_tell": 2}, "mean_difference": 5.25, "mean_absolute_difference_as_percent_of_the_mean_size": 8.5, "mean_absolute_difference_in_changes_between_members_as_percent_of_their_mean_size": 6.9}, "ωB97M-V in C-PCM against ωB97M-V": {"on_each_member's_sign": {"agree": 4, "disagree": 0}, "on_each_pair's_order": {"agree": 4, "disagree": 0, "too_close_to_tell": 2}, "mean_difference": 8.1, "mean_absolute_difference_as_percent_of_the_mean_size": 13.2, "mean_absolute_difference_in_changes_between_members_as_percent_of_their_mean_size": 104.0}}}, {"quantity": "the path's highest free energy above the separate reactants at 25 °C, in kJ/mol", "methods_and_checks": ["Each cluster is a free molecule, whose name gives the bond that breaks after a dash, or as atoms 1 and 2 of its SMILES, and one step's rate isn't a film's etch rate. The functionals' values are def2-TZVPD single points by PySCF 2.15.1, in SMD water unless another continuum is named, on B3LYP-D4's structures, which a learned potential proposed, and with B3LYP-D4's vibrations. Any CCSD(T) is Psi4 1.11's DLPNO, with MP2's correction to the basis limit and ωB97M-V's solvation. The separate reactants are the cluster alone, and the etchant with its waters, each at 1 mol/L but for water, which is pure. Every method's barrier is along the path whose top is the lowest found by ωB97M-V, though it may start from a minimum beside that path, and every method's highest free energy is on that same path, which needn't be the lowest by the other methods. These calculations missed their check against measurements. ωB97M-V's barriers are 13 kJ/mol (17%) off on average for molecules in water, and order 49 of 53 clearly different pairs rightly, but its differences are about as far off as the measured ones are large. Against films' etch rates it's 27 kJ/mol (30%) off for Si, Ge and their compounds, and 44 (54%) too low for metals' oxides. It orders only 24 of 35 clear pairs of films rightly, and wrongly makes nitride faster than silica in dilute HF, and Ge slower than Si in H₂O₂.", "The etchant's parts start together, and the cost of bringing them together from a dilute bath is left out."], "members": [{"member": "Si(OH)₃–OSiH₃", "ωB97M-V": 57.0, "PBE0-D3(BJ)": 60.2, "r²SCAN-D4": 54.0, "LC-ωPBE-D3(BJ)": 61.8, "CCSD(T)": 61.8, "ωB97M-V in C-PCM": 63.8}, {"member": "Si(OSiH₃)(OH)₂–OSiH₃", "ωB97M-V": 58.9, "PBE0-D3(BJ)": 65.2, "r²SCAN-D4": 57.3, "LC-ωPBE-D3(BJ)": 64.2, "ωB97M-V in C-PCM": 62.7}, {"member": "Si(OSiH₃)₂(OH)–OSiH₃", "ωB97M-V": 62.7, "PBE0-D3(BJ)": 72.5, "r²SCAN-D4": 61.6, "LC-ωPBE-D3(BJ)": 68.0, "ωB97M-V in C-PCM": 68.8}, {"member": "Si(OSiH₃)₃–OSiH₃", "ωB97M-V": 67.4, "PBE0-D3(BJ)": 77.6, "r²SCAN-D4": 67.7, "LC-ωPBE-D3(BJ)": 73.0, "ωB97M-V in C-PCM": 83.1}], "agreement": {"margin": 4.0, "all methods": {"on_each_member's_sign": {"agree": 4, "disagree": 0}, "on_each_pair's_order": {"agree": 4, "disagree": 0, "too_close_to_tell": 2}}, "PBE0-D3(BJ) against ωB97M-V": {"on_each_member's_sign": {"agree": 4, "disagree": 0}, "on_each_pair's_order": {"agree": 4, "disagree": 0, "too_close_to_tell": 2}, "mean_difference": 7.37, "mean_absolute_difference_as_percent_of_the_mean_size": 12.0, "mean_absolute_difference_in_changes_between_members_as_percent_of_their_mean_size": 70.0}, "r²SCAN-D4 against ωB97M-V": {"on_each_member's_sign": {"agree": 4, "disagree": 0}, "on_each_pair's_order": {"agree": 4, "disagree": 0, "too_close_to_tell": 2}, "mean_difference": -1.35, "mean_absolute_difference_as_percent_of_the_mean_size": 2.4, "mean_absolute_difference_in_changes_between_members_as_percent_of_their_mean_size": 29.7}, "LC-ωPBE-D3(BJ) against ωB97M-V": {"on_each_member's_sign": {"agree": 4, "disagree": 0}, "on_each_pair's_order": {"agree": 4, "disagree": 0, "too_close_to_tell": 2}, "mean_difference": 5.25, "mean_absolute_difference_as_percent_of_the_mean_size": 8.5, "mean_absolute_difference_in_changes_between_members_as_percent_of_their_mean_size": 6.9}, "ωB97M-V in C-PCM against ωB97M-V": {"on_each_member's_sign": {"agree": 4, "disagree": 0}, "on_each_pair's_order": {"agree": 4, "disagree": 0, "too_close_to_tell": 2}, "mean_difference": 8.1, "mean_absolute_difference_as_percent_of_the_mean_size": 13.2, "mean_absolute_difference_in_changes_between_members_as_percent_of_their_mean_size": 104.0}}}]}